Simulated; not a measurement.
{"formula": "K2TeF6", "space_group": "P31c", "property": "effective masses", "method": {"name": "r²SCAN without spin–orbit coupling or phonons, as the bare bands' conductivity masses, averaged over each edge's carriers at 300 K", "program": "The DFT code and BoltzTraP2 26.3.1", "known_error": "We have no test on bands as narrow as its holes', whose masses depend strongly on the functional, and whose real carriers often hop as small polarons, while in our tests the electrons' masses of 12 semiconductors were 8% off HSE06's."}, "notes": ["A carrier's mass is the harmonic mean over directions.", "The distance to the next band is the least at one k-point, among the states within 0.1 eV of the edge.", "Spin–orbit coupling on its heavy atoms can change the masses markedly.", "Coordinates of k are in the reciprocal axes of the conventional cell.", "The remaining notes are on the crystal's structure and ground state.", "The gap of a halide in r²SCAN is typically 25 to 35% too narrow, by our tests.", "With spin–orbit coupling a gap in r²SCAN is usually too narrow, so it needn't be nearer the real one than the gap without."], "structure": {"cell": {"a": 6.515, "c": 8.01}, "sites": [["K", "2a", 0, 0, 0], ["K", "2b", "1/3", "2/3", 0.2285], ["Te", "2b", "1/3", "2/3", 0.6941], ["F", "6c", 0.0599, 0.3119, 0.7545], ["F", "6c", 0.0845, 0.6111, 0.5318]], "relaxed_in": "r²SCAN", "starting_structure": "a guess, made by putting other elements into another crystal's structure, and relaxing or resizing it with learned potentials"}, "values": {"electron_mass_mₑ": 1.5, "electron_masses_by_direction_mₑ": {"in the ab plane": 1.9, "along c": 1.1}, "electron_density_of_states_mass_mₑ": 1.5, "effective_density_of_conduction_states_at_300_K_per_cm3": 4.5e+19, "conduction_bottom_at": "Γ", "distance_to_the_next_conduction_band_eV": 0.67, "hole_mass_mₑ": 15, "hole_masses_by_direction_mₑ": {"in the ab plane": 16, "along c": 12}, "hole_density_of_states_mass_mₑ": 25, "effective_density_of_valence_states_at_300_K_per_cm3": 3.2e+21, "valence_top_at": "near k = (0.24, 0.19, 0)", "distance_to_the_next_valence_band_eV": 0.0}, "ground_state": {"method": "r²SCAN", "program": "dft", "energy_above_hull_meV_per_atom": 0, "magnetic_order": "none"}, "run_times": {"this_property": ["r²SCAN single point with band energies, 2 runs (18 atoms, 48 k-points): 11 s (bands at 1 k-point) and 46 s (bands at 32 k-points) on 4 vCPUs (Intel Xeon).", "r²SCAN single point with band energies, 4 runs (18 atoms, 48 k-points): from 19 s (bands at 230 k-points) to 41 s (bands at 320 k-points) on 16 vCPUs (AMD EPYC), summing to 1.8 min.", "BoltzTraP2, band interpolation and Boltzmann transport (18 atoms, 4 bands, 437 irreducible k-points): 5 s on 4 vCPUs (AMD EPYC).", "Together these used 33 vCPU-minutes."]}}